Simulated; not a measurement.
{"title": "Nb dissolved in IrAl", "series": ["Guests in IrAl, on the Al site", "Guests in IrAl, on the Ir site", "Nb in intermetallic compounds, on a host atom's site"], "method": "Plane-wave PAW DFT in our DFT code, in a neutral periodic cell of the ideal crystal, of fixed size, at 0 K, with no zero-point energy or spin–orbit coupling. The learned potential PET-OMat-S 1.0 proposed starting structures, and gives none of the values. r²SCAN relaxed them with quicker settings: a 2×2×2 k-mesh, a smearing of 0.2 eV, coarser grids, larger cores for a host's late metals, and plane waves that fade out around 390 eV. r²SCAN's energies are single points at those structures, on a 5×5×5 mesh (interpolated from a coarser one) with that cutoff at 570 eV and a search for lower electronic and magnetic states, and are extrapolated from a smearing of 0.1 eV to none. PBEsol, RPBE and optB86b-vdW gave single points on the coarse mesh, with spin only where r²SCAN has moments and with those structures stretched to each one's own lattice, and take r²SCAN's correction for the mesh.", "definitions": "A solution energy is that of putting one guest atom in the crystal, and is positive where that costs energy. The guest comes from body-centred cubic Nb. A removed host atom joins its own pure element (face-centred cubic Ir; face-centred cubic Al), so energies for different sites aren't for one equilibrium. A relaxation volume is by how much the defect would swell a free crystal, from the cell's pressure. The strain energy is roughly what that swelling would take off the solution energy, and hasn't been taken off.", "known_errors": "These solution energies haven't been checked against measurements. In tests, a final mesh 1.6 times as dense moved 9 solution energies by 0.03 eV on average (0.9% of their size, and 0.06 eV at most). Cells of twice the size moved 15 solution energies by 0.05 eV on average (1.4% of their size, and 0.19 eV at most). VASP in our DFT code's place moved 9 solution energies by 0.01 eV on average (0.3% of their size, and 0.03 eV at most).", "doubts": ["Some of these results are doubtful; see the notes after them."], "host": {"name": "IrAl", "structure": "CsCl type", "space_group": "Pm-3m (221)", "r²SCAN lattice constants, Å": [2.994, 2.994, 2.994], "r²SCAN bulk modulus, GPa": 250, "supercell": "108 sites, at least 12.7 Å from their images", "formation energy, eV per atom": {"r²SCAN": -1.04, "PBEsol": -0.93, "RPBE": -0.92, "optB86b-vdW": -0.93}, "r²SCAN mean Bader charges, e": {"Ir": -2.33, "Al": 2.33}}, "sites": {"on the Ir site": {"solution energy, eV": {"against pure Ir": {"r²SCAN": 2.34, "PBEsol": 2.14, "RPBE": 2.07, "optB86b-vdW": 2.08}}, "agreement": "r²SCAN, PBEsol, RPBE and optB86b-vdW put it from 2.07 to 2.34 eV, a spread of 12% of r²SCAN's value.", "in r²SCAN": {"guest's nearest atoms' distances, Å": {"Al": [2.63, 2.63, 2.63, 2.63, 2.63, 2.63, 2.63, 2.63], "Ir": [3.02, 3.02, 3.03, 3.03, 3.03, 3.03]}, "guest's Bader charge, e": -0.44, "guest's Bader volume, Å³": 17.9, "guest's moment, μB": 1.07, "relaxation volume, Å³": 5.8, "guest's moment in the other methods, μB": {"PBEsol": 0.0, "RPBE": 0.31, "optB86b-vdW": 0.0}, "those distances in the perfect crystal, Å": {"Al": [2.59, 2.59, 2.59, 2.59, 2.59, 2.59, 2.59, 2.59], "Ir": [2.99, 2.99, 2.99, 2.99, 2.99, 2.99]}, "guest's distance from the site, Å": 0.0, "largest move of a host atom, Å": 0.04, "strain energy of the fixed cell, eV": 0.02, "atoms around the guest (x y z from it, Å)": "Al -1.52 -1.52 1.51; Al -1.52 1.52 -1.51; Al 1.52 1.52 -1.51; Al 1.52 -1.52 1.51; Al 1.52 -1.52 -1.51; Al 1.52 1.52 1.51; Al -1.52 1.52 1.52; Al -1.52 -1.52 -1.51; Ir 0.00 0.00 -3.02; Ir 0.00 0.00 3.02; Ir 3.03 0.00 0.00; Ir 0.00 3.03 0.00; Ir -3.03 0.00 0.00; Ir 0.00 -3.03 0.00"}}, "on the Al site": {"solution energy, eV": {"against pure Al": {"r²SCAN": 2.39, "PBEsol": 2.19, "RPBE": 2.0, "optB86b-vdW": 2.11}}, "agreement": "r²SCAN, PBEsol, RPBE and optB86b-vdW put it from 2.00 to 2.39 eV, a spread of 16% of r²SCAN's value.", "in r²SCAN": {"guest's nearest atoms' distances, Å": {"Ir": [2.63, 2.63, 2.63, 2.63, 2.63, 2.63, 2.63, 2.63], "Al": [3.03, 3.03, 3.03, 3.03, 3.03, 3.03]}, "guest's Bader charge, e": 1.6, "guest's Bader volume, Å³": 10.7, "guest's moment, μB": 0.0, "relaxation volume, Å³": 8.5, "those distances in the perfect crystal, Å": {"Ir": [2.59, 2.59, 2.59, 2.59, 2.59, 2.59, 2.59, 2.59], "Al": [2.99, 2.99, 2.99, 2.99, 2.99, 2.99]}, "guest's distance from the site, Å": 0.0, "largest move of a host atom, Å": 0.04, "strain energy of the fixed cell, eV": 0.04, "atoms around the guest (x y z from it, Å)": "Ir -1.52 1.52 1.52; Ir 1.52 -1.52 1.52; Ir -1.52 -1.52 1.52; Ir 1.52 -1.52 -1.52; Ir -1.52 -1.52 -1.52; Ir -1.52 1.52 -1.52; Ir 1.52 1.52 -1.52; Ir 1.52 1.52 1.52; Al 0.00 0.00 3.03; Al 0.00 0.00 -3.03; Al 0.00 -3.03 0.00; Al 3.03 0.00 0.00; Al -3.03 0.00 0.00; Al 0.00 3.03 0.00"}}}, "notes_on_the_results": {"doubts": ["In r²SCAN this ideal crystal would gain by forming vacancies at any chemical potentials, so a real one probably differs from it, and nothing is given for an equilibrium.", "In r²SCAN the guest and a vacancy on the Al sites still attract by 0.29 eV when 5.19 Å apart. If that comes from the cell's size, that site's solution, binding and activation energies are off by up to as much."]}, "run_times": ["r²SCAN relaxation of the perfect supercell, in our DFT code (108 atoms): 48 s on 16 vCPUs (AMD EPYC).", "r²SCAN single points at the full cutoff, on the fine mesh with a search for lower electronic states, and on the coarse mesh, in our DFT code, 3 runs (108 atoms): 36 to 45 s each on one H100.", "single points in PBEsol, RPBE, optB86b-vdW, in our DFT code, 3 runs (108 atoms): 11 to 60 s each on one H100.", "relaxations of a reference crystal or molecule in each functional, in our DFT code, 8 runs (1 to 2 atoms): 6 to 14 s each on 8 vCPUs (AMD EPYC).", "a search for single sites' forms with the learned potential PET-OMat-S 1.0, which only proposes structures, 2 runs (108 atoms): 32 to 37 s each on 4 vCPUs (Intel Xeon).", "r²SCAN relaxations of one site, in our DFT code, 2 runs (108 atoms): 118 to 455 s each on 8 vCPUs (AMD EPYC 9755, Intel Xeon Platinum 8259CL)."]}